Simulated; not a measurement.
{"series": "Co clusters on TiN(111), with a full layer of NH in the places of the next N", "what_changes": "the number of atoms", "about": "These values are gathered from the members' own records, and the series may have further members that aren't given here. A pair of members is compared in the methods that have both. The methods disagree on it if two put it in opposite orders, each by more than any stated margin, and it's otherwise too close to tell if one is within that margin. Signs are counted likewise. A percentage is null where the mean size is within the margin. Agreement between methods doesn't show that they're right.", "quantities": [{"quantity": "heaped less flat, for the whole cluster (positive if flat is lower), in eV", "methods_and_checks": ["Slab DFT in our DFT code, on the lowest flat and heaped clusters that a search with learned potentials and DFT found. Each semilocal method relaxed those, and any hybrid's or VASP's values are single points. A positive binding is a gain. One that breaks or much stretches a bond of the slab counts as reacted, and is used only where no other was found, or where most clusters react. A cluster is heaped if an atom sits on top of others, or stands over 1.2 Å above one and clearly further from the slab, so an upright one counts. Any other is called flat, and can be tilted, puckered or even three-dimensional. Either may be a saddle. This method missed our own marks against measurements. In r²SCAN+rVV10, dimers' binding on metals had a median error of 47% (0.09 eV; always guessing the measured median gives 34%), too strong in 6 of 14, with the right sign in 10 of 11 changes over 0.1 eV. Lone atoms' binding, nearly all on metals, had a median error of 26% (0.53 eV; always guessing the measured median gives 15%), too strong in 21 of 26, with the right sign in 48 of 62 changes over 0.1 eV. Whether the flat cluster of six is the lower gave the observed wetting in 50 of 59 pairs, and wrongly said 'wets' in 9 and 'does not wet' in 0, while guessing that metals alone are wetted gets 50. No nitride, silica or passivated face was among these. The search can miss a form's lowest cluster, and the slab, its mesh or a sheet's cell can be too small. A search of twice the effort from another seed, on 25 random pairs whose surface mostly stays intact, ended over 0.1 eV lower for 8 of 129 structures and as much higher for 1 (by at most 1.2 eV, or 11% of that one's binding against free atoms). It found 6 forms that the first hadn't, and missed 3. With a denser mesh (and a metal one layer thicker) or a wider sheet, the binding per atom of 12 clusters of four against free atoms moved by at most 0.09 eV (2%). Heaped less flat moved by at most 0.11 eV (10% of its mean size), but for one case whose new search missed the lowest heap, by 2.0 eV."], "members": [{"member": "2 atoms", "note": "A reacted structure lies 1.0 eV lower in r²SCAN+rVV10. Its own record lists doubts.", "r²SCAN+rVV10": 1.22}, {"member": "3 atoms", "note": "Its own record lists doubts.", "r²SCAN+rVV10": 1.49, "RPBE": 2.23}, {"member": "4 atoms", "note": "A reacted structure lies 0.6 eV lower in r²SCAN+rVV10. Its own record lists doubts.", "r²SCAN+rVV10": 0.61, "RPBE": 0.55}, {"member": "5 atoms", "note": "Its flat form's atoms differ in height by 0.9 Å, so that form isn't a level layer. A reacted structure lies 1.4 eV lower in r²SCAN+rVV10. Its own record lists doubts.", "r²SCAN+rVV10": -0.99, "RPBE": -0.96}], "agreement": {"margin": 0.05, "RPBE against r²SCAN+rVV10": {"on_each_member's_sign": {"agree": 3, "disagree": 0}, "on_each_pair's_order": {"agree": 3, "disagree": 0}, "mean_difference": 0.237, "mean_absolute_difference_as_percent_of_the_mean_size": 26.9, "mean_absolute_difference_in_changes_between_members_as_percent_of_their_mean_size": 32.3}}}, {"quantity": "binding of the last atom, against a lone adatom, in eV", "methods_and_checks": ["Slab DFT in our DFT code, on the lowest flat and heaped clusters that a search with learned potentials and DFT found. Each semilocal method relaxed those, and any hybrid's or VASP's values are single points. A positive binding is a gain. One that breaks or much stretches a bond of the slab counts as reacted, and is used only where no other was found, or where most clusters react. A cluster is heaped if an atom sits on top of others, or stands over 1.2 Å above one and clearly further from the slab, so an upright one counts. Any other is called flat, and can be tilted, puckered or even three-dimensional. Either may be a saddle. This method missed our own marks against measurements. In r²SCAN+rVV10, dimers' binding on metals had a median error of 47% (0.09 eV; always guessing the measured median gives 34%), too strong in 6 of 14, with the right sign in 10 of 11 changes over 0.1 eV. Lone atoms' binding, nearly all on metals, had a median error of 26% (0.53 eV; always guessing the measured median gives 15%), too strong in 21 of 26, with the right sign in 48 of 62 changes over 0.1 eV. Whether the flat cluster of six is the lower gave the observed wetting in 50 of 59 pairs, and wrongly said 'wets' in 9 and 'does not wet' in 0, while guessing that metals alone are wetted gets 50. No nitride, silica or passivated face was among these. The search can miss a form's lowest cluster, and the slab, its mesh or a sheet's cell can be too small. A search of twice the effort from another seed, on 25 random pairs whose surface mostly stays intact, ended over 0.1 eV lower for 8 of 129 structures and as much higher for 1 (by at most 1.2 eV, or 11% of that one's binding against free atoms). It found 6 forms that the first hadn't, and missed 3. With a denser mesh (and a metal one layer thicker) or a wider sheet, the binding per atom of 12 clusters of four against free atoms moved by at most 0.09 eV (2%). Heaped less flat moved by at most 0.11 eV (10% of its mean size), but for one case whose new search missed the lowest heap, by 2.0 eV."], "members": [{"member": "2 atoms", "note": "A reacted structure lies 1.0 eV lower in r²SCAN+rVV10. Its own record lists doubts.", "r²SCAN+rVV10": 0.14}, {"member": "3 atoms", "note": "Its own record lists doubts.", "r²SCAN+rVV10": 0.88}, {"member": "4 atoms", "note": "A reacted structure lies 0.6 eV lower in r²SCAN+rVV10. Its own record lists doubts.", "r²SCAN+rVV10": -0.23, "RPBE": -0.27}, {"member": "5 atoms", "note": "Its flat form's atoms differ in height by 0.9 Å, so that form isn't a level layer. A reacted structure lies 1.4 eV lower in r²SCAN+rVV10. Its own record lists doubts.", "r²SCAN+rVV10": -0.8, "RPBE": -0.8}, {"member": "6 atoms", "note": "A reacted structure lies 3.6 eV lower in r²SCAN+rVV10. Its own record lists doubts.", "r²SCAN+rVV10": -0.21, "RPBE": 0.05}], "agreement": {"margin": 0.05, "RPBE against r²SCAN+rVV10": {"on_each_member's_sign": {"agree": 2, "disagree": 0, "too_close_to_tell": 1}, "on_each_pair's_order": {"agree": 2, "disagree": 0, "too_close_to_tell": 1}, "mean_difference": 0.0733, "mean_absolute_difference_as_percent_of_the_mean_size": 24.2, "mean_absolute_difference_in_changes_between_members_as_percent_of_their_mean_size": 50.8}}}, {"quantity": "energy per atom over the bulk metal, in eV", "methods_and_checks": ["Slab DFT in our DFT code, on the lowest flat and heaped clusters that a search with learned potentials and DFT found. Each semilocal method relaxed those, and any hybrid's or VASP's values are single points. A positive binding is a gain. One that breaks or much stretches a bond of the slab counts as reacted, and is used only where no other was found, or where most clusters react. A cluster is heaped if an atom sits on top of others, or stands over 1.2 Å above one and clearly further from the slab, so an upright one counts. Any other is called flat, and can be tilted, puckered or even three-dimensional. Either may be a saddle. This method missed our own marks against measurements. In r²SCAN+rVV10, dimers' binding on metals had a median error of 47% (0.09 eV; always guessing the measured median gives 34%), too strong in 6 of 14, with the right sign in 10 of 11 changes over 0.1 eV. Lone atoms' binding, nearly all on metals, had a median error of 26% (0.53 eV; always guessing the measured median gives 15%), too strong in 21 of 26, with the right sign in 48 of 62 changes over 0.1 eV. Whether the flat cluster of six is the lower gave the observed wetting in 50 of 59 pairs, and wrongly said 'wets' in 9 and 'does not wet' in 0, while guessing that metals alone are wetted gets 50. No nitride, silica or passivated face was among these. The search can miss a form's lowest cluster, and the slab, its mesh or a sheet's cell can be too small. A search of twice the effort from another seed, on 25 random pairs whose surface mostly stays intact, ended over 0.1 eV lower for 8 of 129 structures and as much higher for 1 (by at most 1.2 eV, or 11% of that one's binding against free atoms). It found 6 forms that the first hadn't, and missed 3. With a denser mesh (and a metal one layer thicker) or a wider sheet, the binding per atom of 12 clusters of four against free atoms moved by at most 0.09 eV (2%). Heaped less flat moved by at most 0.11 eV (10% of its mean size), but for one case whose new search missed the lowest heap, by 2.0 eV."], "members": [{"member": "2 atoms", "note": "A reacted structure lies 1.0 eV lower in r²SCAN+rVV10. Its own record lists doubts.", "r²SCAN+rVV10": 1.79}, {"member": "3 atoms", "note": "Its own record lists doubts.", "r²SCAN+rVV10": 1.52, "RPBE": 1.29}, {"member": "4 atoms", "note": "A reacted structure lies 0.6 eV lower in r²SCAN+rVV10. Its own record lists doubts.", "r²SCAN+rVV10": 1.67, "RPBE": 1.52}, {"member": "5 atoms", "note": "Its flat form's atoms differ in height by 0.9 Å, so that form isn't a level layer. A reacted structure lies 1.4 eV lower in r²SCAN+rVV10. Its own record lists doubts.", "r²SCAN+rVV10": 1.87, "RPBE": 1.77}, {"member": "6 atoms", "note": "A reacted structure lies 3.6 eV lower in r²SCAN+rVV10. Its own record lists doubts.", "r²SCAN+rVV10": 1.9, "RPBE": 1.8}], "agreement": {"margin": 0.04, "RPBE against r²SCAN+rVV10": {"on_each_member's_sign": {"agree": 4, "disagree": 0}, "on_each_pair's_order": {"agree": 5, "disagree": 0, "too_close_to_tell": 1}, "mean_difference": -0.145, "mean_absolute_difference_as_percent_of_the_mean_size": 8.3, "mean_absolute_difference_in_changes_between_members_as_percent_of_their_mean_size": 32.8}}}]}